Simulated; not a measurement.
{"property": "segregation of a dopant, solute or vacancy to a planar fault", "host": "BN", "host_structure": "zinc-blende", "fault": "intrinsic stacking fault on (1 1 1)", "guest": "Mg on a site of B, at a charge of −1", "series": ["Guests on sites of B at the intrinsic stacking fault on (1 1 1) in zinc-blende BN"], "definition": "A segregation energy is that of the cell with the guest at a site, less that with it at the reference, 10.7 Å from the fault's middle. A negative one means that the fault binds the guest. The cell has a uniform background of opposite charge, and no free carriers. The record is for this charge alone, which needn't be the stable one. The fault is polar: in r²SCAN an electron's potential energy steps by +0.083 eV across it, as the height rises towards the cation face. So a negative guest lies 0.083 eV higher anywhere above the fault, until free carriers screen the step. Its energies are shifted to count from the crystal on the other side, with the repeated cell's own field taken out. Every method takes r²SCAN's step, so they agree more than they otherwise would.", "method": "r²SCAN, with plane waves and PAW, in a fixed periodic cell of 264 sites, in which the faults lie 23 Å apart and the guest 8.8 Å from its images. The learned potential PET-MAD, which knows no charge, relaxed 24 starts, with the guest or its neighbours pushed off each site. r²SCAN relaxed every atom, from each ideal site, shaken and without symmetry. The plane waves faded out smoothly about a cutoff of 510 eV, with Gaussian smearing of 0.01 eV, and energies are taken to zero width. The k-mesh was 3×3×1, shifted off Γ. The DFT code's search for lower electronic states ran on each final structure, and included magnetic ones. HSE06 and PBEsol repeated the main sites as single points on r²SCAN's structures, at 480 and 480 eV. The structures were scaled by 0.999 for PBEsol, which brings the pure host to that functional's own volume. There is no spin–orbit coupling, and no vibration or temperature. Neighbours are listed out to 1.91 Å, or to 1.22 times the nearest one's distance if that is more.", "known_errors": "No segregation energy has been checked against a measurement. Wider or longer cells moved ten guests' energies by 0.003 eV (3%) on average, and at most by 0.019. A search with about three times the starts, and harder shakes, changed one of 32 cases drawn at random by over 0.01 eV: an interstitial H, by 0.08. None of those guests had a lone pair.", "segregation_energy_on_the_site_nearest_the_fault's_middle_eV": {"r2SCAN": -0.475, "HSE06": -0.464, "PBEsol": -0.453}, "agreement": "The methods agree on the sign. They span 0.022, or 5% of their mean size.", "sites": [{"height_ang": 0.26, "segregation_energy_eV": {"r2SCAN": -0.475, "HSE06": -0.464, "PBEsol": -0.453}, "r2SCAN": {"without_the_guest": {"stacking": "hexagonal", "neighbours_ang": "3 N at 1.566, 1 N at 1.574", "bader_charge_e": 2.26}, "neighbours_ang": "3 N at 1.831, 1 N at 1.846", "move_off_the_site_ang": 0.04, "bader_charge_e": 1.68, "gap_on_a_mesh_that_misses_the_band_edges_eV": 4.5}}, {"height_ang": -1.84, "segregation_energy_eV": {"r2SCAN": -0.118, "HSE06": -0.122, "PBEsol": -0.116}, "r2SCAN": {"without_the_guest": {"stacking": "hexagonal", "neighbours_ang": "3 N at 1.564, 1 N at 1.575", "bader_charge_e": 2.26}, "neighbours_ang": "4 N at 1.822", "move_off_the_site_ang": 0.01, "bader_charge_e": 1.67, "gap_on_a_mesh_that_misses_the_band_edges_eV": 4.57}}, {"height_ang": 2.36, "segregation_energy_eV": {"r2SCAN": -0.305}, "r2SCAN": {"without_the_guest": {"stacking": "cubic", "neighbours_ang": "4 N at 1.564", "bader_charge_e": 2.27}, "neighbours_ang": "3 N at 1.827, 1 N at 1.845", "move_off_the_site_ang": 0.05, "bader_charge_e": 1.68, "gap_on_a_mesh_that_misses_the_band_edges_eV": 4.49}}, {"height_ang": -3.93, "segregation_energy_eV": {"r2SCAN": 0.019}, "r2SCAN": {"without_the_guest": {"stacking": "cubic", "neighbours_ang": "4 N at 1.563", "bader_charge_e": 2.26}, "neighbours_ang": "4 N at 1.819", "move_off_the_site_ang": 0.0, "bader_charge_e": 1.67, "gap_on_a_mesh_that_misses_the_band_edges_eV": 4.62}}, {"height_ang": -10.18, "segregation_energy_eV": {"r2SCAN": 0.0}, "r2SCAN": {"without_the_guest": {"stacking": "cubic", "neighbours_ang": "4 N at 1.563", "bader_charge_e": 2.26}, "neighbours_ang": "4 N at 1.820", "move_off_the_site_ang": 0.01, "bader_charge_e": 1.67, "gap_on_a_mesh_that_misses_the_band_edges_eV": 4.84}}, {"height_ang": 10.7, "role": "the reference", "stands_at_eV": 0.082, "r2SCAN": {"without_the_guest": {"stacking": "cubic", "neighbours_ang": "4 N at 1.563", "bader_charge_e": 2.26}, "neighbours_ang": "4 N at 1.820", "move_off_the_site_ang": 0.01, "bader_charge_e": 1.67, "gap_on_a_mesh_that_misses_the_band_edges_eV": 4.82}}], "clean_fault_r2SCAN": {"energy_mJ_per_m2": 208, "expansion_along_the_normal_ang": 0.037, "volume_for_each_site_ang3": 5.89}, "perfect_crystal_r2SCAN": {"space_group": "F-43m (216)", "unstrained_cell_to_which_the_indices_refer": {"a_ang": 3.61, "b_ang": 3.61, "c_ang": 3.61, "alpha": 90.0, "beta": 90.0, "gamma": 90.0}, "bulk_modulus_at_fixed_shape_and_sites_GPa": 391, "unstrained_gap_eV": 5.0}, "structures_r2SCAN": {"about": "The atoms are those nearest the guest, in Å from it, with z along the fault's normal.", "cell_ang": [[7.657, -4.421, 0.0], [0.0, 8.842, 0.0], [0.0, 0.0, 22.962]], "at_a_height_of_0.26_ang": ["Mg 0.000 0.000 0.000", "N -1.502 -0.867 -0.587", "N 0.000 1.734 -0.587", "N 1.502 -0.867 -0.587", "N 0.000 0.000 1.846", "N 0.000 0.000 -2.567", "B -1.329 -0.767 -2.071", "B 0.000 1.534 -2.071", "B 1.329 -0.767 -2.071", "B 1.263 2.261 0.011", "B 2.589 -0.036 0.011", "B -1.326 -2.224 0.011", "B 1.326 -2.224 0.011", "B -2.589 -0.036 0.011", "B -1.263 2.261 0.011", "B -1.269 -0.732 2.179", "B 0.000 1.465 2.179", "B 1.269 -0.732 2.179"], "at_the_reference": ["Mg 0.000 0.000 0.000", "N 0.000 0.000 1.820", "N 1.480 0.854 -0.625", "N 0.000 -1.709 -0.625", "N -1.480 0.854 -0.625", "B -1.269 -0.733 2.127", "B 1.269 -0.733 2.127", "B 0.000 1.465 2.127", "B 1.322 2.221 -0.039", "B 2.584 0.034 -0.039", "B -1.263 -2.255 -0.039", "B 1.263 -2.255 -0.039", "B -2.584 0.034 -0.039", "B -1.321 2.221 -0.039", "B 1.319 0.761 -2.109", "B 0.000 -1.523 -2.109", "B -1.319 0.761 -2.109"]}, "run_times": ["r²SCAN relaxation of the perfect crystal, in the DFT code (2 atoms): 6 s on 8 vCPUs (AMD EPYC).", "r²SCAN relaxation of a fault, with single points of it and of the perfect crystal, in the DFT code, 2 runs (22 to 46 atoms): 34 to 106 s each on 16 vCPUs (AMD EPYC).", "a search of a guest's sites and forms on the learned potential PET-MAD (264 atoms): 325 s on 16 vCPUs (AMD EPYC).", "r²SCAN runs of the wide cell without a guest, in the DFT code, 2 runs (264 atoms): 26 to 66 s each on 16 vCPUs (AMD EPYC, AMD EPYC 9755).", "r²SCAN relaxation and single point of a guest at one site, in the DFT code, 6 runs (264 atoms): 268 to 486 s each on 16 vCPUs (AMD EPYC, Intel Xeon).", "HSE06 single points on r²SCAN's structures, in the DFT code (264 atoms): 1,833 s on 32 vCPUs (Intel Xeon).", "PBEsol search for the perfect crystal's volume, in the DFT code (2 atoms): 4 s on 8 vCPUs (AMD EPYC).", "PBEsol single points on r²SCAN's structures, in the DFT code, 3 runs (264 atoms): 132 to 171 s each on 16 vCPUs (AMD EPYC 9755)."]}